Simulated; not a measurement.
{"material": "amorphous Al₄₅Si₃₁Sc₁₆La₈ oxide", "family": "silicate, aluminate and oxynitride glasses", "design": {"Al": 45, "Mg": 0, "Sr": 0, "La": 8, "Y": 0, "Sc": 16, "Ta": 0, "Ti": 0, "nitrogen": 0}, "nominal_atomic_percent": {"Al": 16.95, "Si": 11.68, "Sc": 6.03, "La": 3.01, "O": 62.34}, "method": "One small cell of this glass, which a learned potential quenched from the melt. r²SCAN in the DFT code relaxed the atoms without spin, in a cell whose volume the potential had set, and HSE06 was run on the result. A gap lies between a cell's highest filled and lowest empty levels at Γ, so tail and defect states count. The formation energy is from the elements' crystals and O₂ and N₂ molecules, with no correction. The quench is many orders of magnitude faster than any real melt's, and the glass has no hydrogen or pores, so a deposited film may be denser or lighter. This composition may crystallise or unmix when it is really melted.", "check_against_measurements": "None of these values has been checked against measurements.", "atoms_in_the_cell": {"Al": 14, "La": 3, "O": 51, "Sc": 5, "Si": 9}, "shows_crystalline_order": false, "formation_energy_ev_per_atom": -3.227, "r2scan_gap_ev": 4.482, "hse06_gap_ev": 5.689, "relaxation": {"converged": true, "steps": 9, "energy_change_ev": -0.088, "largest_force_left_ev_per_angstrom": 0.058}, "structure_from_the_learned_potential": {"cubic_cell_side_angstrom": 10.253, "positions_angstrom": {"Al": [[6.012, 5.391, 0.013], [9.109, 0.371, 0.92], [8.892, 4.537, 9.507], [7.284, 2.94, 1.574], [9.99, 6.831, 8.511], [8.742, 2.298, 7.857], [1.36, 1.566, 7.58], [2.075, 1.024, 1.512], [2.191, 3.557, 4.749], [3.894, 1.218, 5.349], [3.518, 9.228, 3.149], [0.593, 3.022, 0.219], [5.774, 8.884, 5.05], [3.112, 5.993, 0.097]], "La": [[7.49, 8.908, 8.006], [3.26, 8.575, 7.43], [9.176, 6.338, 1.866]], "O": [[5.941, 9.273, 9.827], [1.761, 8.989, 5.743], [9.398, 7.699, 7.11], [8.67, 6.39, 9.573], [6.161, 6.932, 0.854], [2.217, 0.229, 3.105], [1.984, 3.991, 6.44], [1.022, 10.057, 0.71], [4.756, 1.025, 6.852], [9.762, 9.015, 4.55], [5.902, 4.842, 3.516], [0.913, 7.876, 9.324], [4.395, 4.779, 0.62], [6.837, 5.525, 5.944], [1.722, 2.556, 9.001], [7.594, 1.291, 0.952], [10.002, 1.601, 6.895], [3.701, 2.648, 4.342], [2.261, 1.34, 6.046], [7.198, 9.71, 4.495], [7.284, 1.267, 7.744], [2.114, 2.862, 1.265], [5.585, 2.534, 1.875], [8.072, 4.032, 7.838], [5.273, 2.094, 9.251], [9.225, 1.038, 3.879], [3.557, 0.991, 0.557], [2.953, 7.635, 3.409], [0.737, 2.826, 4.002], [0.62, 6.47, 3.679], [4.387, 9.926, 4.551], [5.597, 8.669, 6.792], [0.253, 5.169, 8.174], [8.717, 9.358, 2.14], [1.579, 10.182, 8.337], [3.895, 7.544, 9.951], [8.041, 6.404, 3.744], [5.634, 7.316, 4.392], [8.47, 3.367, 2.829], [9.312, 9.861, 9.522], [10.091, 4.556, 0.646], [4.731, 9.133, 1.808], [9.382, 2.696, 9.436], [6.022, 5.566, 8.511], [2.73, 4.927, 3.686], [10.168, 1.782, 1.619], [7.355, 4.311, 0.426], [5.751, 3.375, 6.983], [2.027, 6.167, 1.434], [2.772, 5.046, 8.889], [1.944, 6.602, 6.873]], "Sc": [[4.425, 3.891, 2.801], [0.933, 0.318, 4.849], [5.522, 0.779, 0.713], [0.466, 7.503, 5.518], [3.48, 2.922, 9.963]], "Si": [[2.121, 6.325, 3.046], [0.686, 9.47, 9.497], [9.716, 2.414, 3.113], [5.178, 8.175, 0.535], [6.601, 6.026, 4.374], [1.785, 5.124, 7.57], [8.588, 9.747, 3.723], [6.647, 4.7, 7.297], [5.765, 1.917, 7.71]]}}, "structure_relaxed_by_dft": {"cubic_cell_side_angstrom": 10.253, "positions_angstrom": {"Al": [[5.996, 5.403, 0.021], [9.084, 0.364, 0.92], [8.845, 4.536, 9.521], [7.284, 2.929, 1.564], [9.979, 6.818, 8.503], [8.74, 2.299, 7.852], [1.359, 1.517, 7.599], [2.055, 1.042, 1.525], [2.196, 3.587, 4.729], [3.883, 1.223, 5.351], [3.517, 9.228, 3.148], [0.581, 3.035, 0.205], [5.784, 8.891, 5.047], [3.092, 5.993, 0.11]], "La": [[7.497, 8.874, 8.01], [3.275, 8.531, 7.428], [9.219, 6.372, 1.877]], "O": [[5.908, 9.276, 9.814], [1.759, 8.979, 5.734], [9.39, 7.706, 7.115], [8.65, 6.39, 9.548], [6.149, 6.947, 0.859], [2.224, 0.248, 3.127], [2.008, 4.02, 6.416], [1.105, 10.001, 0.727], [4.773, 1.029, 6.834], [9.772, 9.016, 4.557], [5.904, 4.831, 3.571], [0.905, 7.838, 9.342], [4.381, 4.791, 0.643], [6.842, 5.595, 5.973], [1.706, 2.538, 8.996], [7.583, 1.288, 0.922], [10.006, 1.569, 6.914], [3.696, 2.655, 4.352], [2.258, 1.3, 6.068], [7.213, 9.708, 4.493], [7.278, 1.282, 7.737], [2.096, 2.879, 1.242], [5.587, 2.528, 1.877], [8.057, 4.035, 7.838], [5.249, 2.11, 9.226], [9.257, 1.034, 3.897], [3.557, 1.033, 0.577], [2.966, 7.633, 3.407], [0.753, 2.834, 3.985], [0.64, 6.457, 3.708], [4.39, 9.926, 4.554], [5.613, 8.647, 6.786], [0.253, 5.172, 8.134], [8.73, 9.364, 2.152], [1.592, 10.139, 8.357], [3.88, 7.54, 9.951], [8.039, 6.403, 3.732], [5.646, 7.33, 4.37], [8.492, 3.343, 2.798], [9.343, 9.839, 9.555], [10.087, 4.575, 0.616], [4.715, 9.156, 1.791], [9.365, 2.706, 9.438], [5.998, 5.549, 8.521], [2.761, 4.934, 3.664], [10.195, 1.737, 1.613], [7.336, 4.316, 0.433], [5.747, 3.392, 6.952], [1.996, 6.188, 1.44], [2.754, 5.055, 8.89], [1.954, 6.613, 6.855]], "Sc": [[4.46, 3.88, 2.831], [0.921, 0.319, 4.863], [5.502, 0.794, 0.677], [0.447, 7.512, 5.522], [3.459, 2.934, 9.959]], "Si": [[2.126, 6.326, 3.051], [0.71, 9.433, 9.534], [9.735, 2.394, 3.102], [5.16, 8.18, 0.532], [6.609, 6.042, 4.385], [1.783, 5.135, 7.555], [8.602, 9.749, 3.727], [6.639, 4.713, 7.295], [5.768, 1.94, 7.694]]}}, "run_times": ["a learned potential's quench at 7 K/ps in LAMMPS, 4 melts to a run, 4 runs (401 atoms): 2,782 to 3,992 s each on 4 vCPUs (AMD EPYC, Intel Xeon).", "a learned potential's quench of 6 small cells in LAMMPS (77 atoms): 228 s on 4 vCPUs (AMD EPYC).", "r²SCAN relaxation, 6 runs (77 to 82 atoms): 24 to 110 s each on 16 vCPUs (Intel Xeon).", "r²SCAN single point, 6 runs (77 to 82 atoms): 9 to 15 s each on 16 vCPUs (Intel Xeon).", "HSE06 single point, 6 runs (77 to 82 atoms): 21 to 43 s each on 16 vCPUs (Intel Xeon)."]}